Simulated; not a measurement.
{"formula": "Ag2ScO4", "space_group": "C2/c", "property": "effective masses", "method": {"name": "r²SCAN without spin–orbit coupling or phonons, as the bare bands' conductivity masses, averaged over each edge's carriers at 300 K", "program": "The DFT code and BoltzTraP2 26.3.1", "known_error": "We have no test on magnets or on bands as narrow as its holes', whose masses depend strongly on the functional, and whose real carriers often hop as small polarons."}, "notes": ["A carrier's mass is the harmonic mean over directions.", "The distance to the next band is the least at one k-point, among the states within 0.1 eV of the edge.", "The moments are held in their order, which a real crystal may have lost at 300 K. Another order, even of nearly the same energy, can halve or double a heavy mass.", "The remaining notes are on the crystal's structure and ground state.", "r²SCAN can choose the wrong magnetic order, or give one to a crystal that really has none."], "caution": "Some of these results are doubtful; see the notes after them.", "structure": {"cell": {"a": 7.904, "b": 9.799, "c": 5.687, "beta": 132.78}, "sites": [["Ag", "4a", 0, 0, 0], ["Ag", "4c", 0.25, 0.25, 0], ["Sc", "4e", 0, 0.3729, 0.25], ["O", "8f", 0.1694, 0.4296, 0.079], ["O", "8f", 0.1783, 0.1846, 0.2573]], "relaxed_in": "r²SCAN", "starting_structure": "a guess, made by putting other elements into another crystal's structure, and relaxing or resizing it with learned potentials"}, "values": {"electron_mass_mₑ": 2.0, "electron_masses_by_direction_mₑ": {"at 2° from the normal to the ab plane": 1.6, "at 2° from a": 2.0, "along b": 2.5}, "electron_density_of_states_mass_mₑ": 4.5, "effective_density_of_conduction_states_at_300_K_per_cm3": 2.4e+20, "distance_to_the_next_conduction_band_of_its_spin_eV": 0.0, "hole_mass_mₑ": 4.2, "hole_masses_by_direction_mₑ": {"at 5° from c": 2.5, "along b": 4.4, "at 5° from the normal to the bc plane": 10}, "hole_density_of_states_mass_mₑ": 5.0, "effective_density_of_valence_states_at_300_K_per_cm3": 2.8e+20, "distance_to_the_next_valence_band_of_its_spin_eV": 0.0}, "ground_state": {"method": "r²SCAN", "program": "dft", "energy_above_hull_meV_per_atom": 98, "magnetic_order": "antiferromagnetic"}, "notes_on_the_results": {"notes": ["The gap of these bands, 0.35 eV, is well under HSE06's, 1.46, so their edges may be other states than the real ones, or have other shapes.", "The magnetic cell is twice as large as the crystal's primitive cell. That folds the bands, so the next band can be the same one, brought from another wavevector.", "The remaining notes are on the crystal's structure and ground state.", "Without a U, the gap in r²SCAN of a compound with moments on an open d shell can be several times too narrow."]}, "run_times": {"this_property": ["r²SCAN single point with band energies, 5 runs (28 atoms, 288 k-points, spin-polarised): from 79 s (bands at 58 k-points) to 2.5 min (bands at 320 k-points) on 16 vCPUs (AMD EPYC), summing to 10 min.", "BoltzTraP2, band interpolation and Boltzmann transport (28 atoms, 16 bands, 569 irreducible k-points): 13 s on 4 vCPUs (Intel Xeon).", "Together these used 2.8 vCPU-hours."]}}